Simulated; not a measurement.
{"series": "Clusters of 4 atoms on bare hexagonal La₂O₃(0001)", "what_changes": "the metal", "about": "These values are gathered from the members' own records, and the series may have further members that aren't given here. A pair of members is compared in the methods that have both. The methods disagree on it if two put it in opposite orders, each by more than any stated margin, and it's otherwise too close to tell if one is within that margin. Signs are counted likewise. A percentage is null where the mean size is within the margin. Agreement between methods doesn't show that they're right.", "quantities": [{"quantity": "heaped less flat, for the whole cluster (positive if flat is lower), in eV", "methods_and_checks": ["Slab DFT in our DFT code, on the lowest flat and heaped clusters that a search with learned potentials and DFT found. Each semilocal method relaxed those, and any hybrid's or VASP's values are single points. A positive binding is a gain. One that breaks or much stretches a bond of the slab counts as reacted, and is used only where no other was found, or where most clusters react. A cluster is heaped if an atom sits on top of others, or stands over 1.2 Å above one and clearly further from the slab, so an upright one counts. Any other is called flat, and can be tilted, puckered or even three-dimensional. Either may be a saddle. This method missed our own marks against measurements. In r²SCAN+rVV10, dimers' binding on metals had a median error of 47% (0.09 eV; always guessing the measured median gives 34%), too strong in 6 of 14, with the right sign in 10 of 11 changes over 0.1 eV. Lone atoms' binding, nearly all on metals, had a median error of 26% (0.53 eV; always guessing the measured median gives 15%), too strong in 21 of 26, with the right sign in 48 of 62 changes over 0.1 eV. Whether the flat cluster of six is the lower gave the observed wetting in 50 of 59 pairs, and wrongly said 'wets' in 9 and 'does not wet' in 0, while guessing that metals alone are wetted gets 50. No nitride, silica or passivated face was among these. The search can miss a form's lowest cluster, and the slab, its mesh or a sheet's cell can be too small. A search of twice the effort from another seed, on 25 random pairs whose surface mostly stays intact, ended over 0.1 eV lower for 8 of 129 structures and as much higher for 1 (by at most 1.2 eV, or 11% of that one's binding against free atoms). It found 6 forms that the first hadn't, and missed 3. With a denser mesh (and a metal one layer thicker) or a wider sheet, the binding per atom of 12 clusters of four against free atoms moved by at most 0.09 eV (2%). Heaped less flat moved by at most 0.11 eV (10% of its mean size), but for one case whose new search missed the lowest heap, by 2.0 eV."], "members": [{"member": "Co", "note": "Its own record lists doubts.", "r²SCAN+rVV10": -0.18, "PBEsol": -0.25, "rev-vdW-DF2": -0.32, "HSE06+D3(BJ)": 0.47}, {"member": "Cu", "r²SCAN+rVV10": 0.34, "PBEsol": 0.32, "rev-vdW-DF2": 0.2, "HSE06+D3(BJ)": 0.25}, {"member": "Rh", "note": "Its own record lists doubts.", "r²SCAN+rVV10": -0.17, "PBEsol": -0.9, "rev-vdW-DF2": -0.8, "HSE06+D3(BJ)": -0.03}, {"member": "W", "note": "Its own record lists doubts.", "r²SCAN+rVV10": 0.78, "rev-vdW-DF2": 0.7, "HSE06+D3(BJ)": 0.84}], "agreement": {"margin": 0.05, "all methods": {"on_each_member's_sign": {"agree": 2, "disagree": 1, "too_close_to_tell": 1}, "on_each_pair's_order": {"agree": 4, "disagree": 1, "too_close_to_tell": 1}}, "rev-vdW-DF2 against r²SCAN+rVV10": {"on_each_member's_sign": {"agree": 4, "disagree": 0}, "on_each_pair's_order": {"agree": 5, "disagree": 0, "too_close_to_tell": 1}, "mean_difference": -0.248, "mean_absolute_difference_as_percent_of_the_mean_size": 67.3, "mean_absolute_difference_in_changes_between_members_as_percent_of_their_mean_size": 48.7}, "HSE06+D3(BJ) against r²SCAN+rVV10": {"on_each_member's_sign": {"agree": 2, "disagree": 1, "too_close_to_tell": 1}, "on_each_pair's_order": {"agree": 4, "disagree": 1, "too_close_to_tell": 1}, "mean_difference": 0.19, "mean_absolute_difference_as_percent_of_the_mean_size": 63.9, "mean_absolute_difference_in_changes_between_members_as_percent_of_their_mean_size": 67.8}, "PBEsol against r²SCAN+rVV10": {"on_each_member's_sign": {"agree": 3, "disagree": 0}, "on_each_pair's_order": {"agree": 2, "disagree": 0, "too_close_to_tell": 1}, "mean_difference": -0.273, "mean_absolute_difference_as_percent_of_the_mean_size": 118.8, "mean_absolute_difference_in_changes_between_members_as_percent_of_their_mean_size": 136.5}}}, {"quantity": "binding per atom, against lone adatoms, in eV", "methods_and_checks": ["Slab DFT in our DFT code, on the lowest flat and heaped clusters that a search with learned potentials and DFT found. Each semilocal method relaxed those, and any hybrid's or VASP's values are single points. A positive binding is a gain. One that breaks or much stretches a bond of the slab counts as reacted, and is used only where no other was found, or where most clusters react. A cluster is heaped if an atom sits on top of others, or stands over 1.2 Å above one and clearly further from the slab, so an upright one counts. Any other is called flat, and can be tilted, puckered or even three-dimensional. Either may be a saddle. This method missed our own marks against measurements. In r²SCAN+rVV10, dimers' binding on metals had a median error of 47% (0.09 eV; always guessing the measured median gives 34%), too strong in 6 of 14, with the right sign in 10 of 11 changes over 0.1 eV. Lone atoms' binding, nearly all on metals, had a median error of 26% (0.53 eV; always guessing the measured median gives 15%), too strong in 21 of 26, with the right sign in 48 of 62 changes over 0.1 eV. Whether the flat cluster of six is the lower gave the observed wetting in 50 of 59 pairs, and wrongly said 'wets' in 9 and 'does not wet' in 0, while guessing that metals alone are wetted gets 50. No nitride, silica or passivated face was among these. The search can miss a form's lowest cluster, and the slab, its mesh or a sheet's cell can be too small. A search of twice the effort from another seed, on 25 random pairs whose surface mostly stays intact, ended over 0.1 eV lower for 8 of 129 structures and as much higher for 1 (by at most 1.2 eV, or 11% of that one's binding against free atoms). It found 6 forms that the first hadn't, and missed 3. With a denser mesh (and a metal one layer thicker) or a wider sheet, the binding per atom of 12 clusters of four against free atoms moved by at most 0.09 eV (2%). Heaped less flat moved by at most 0.11 eV (10% of its mean size), but for one case whose new search missed the lowest heap, by 2.0 eV."], "members": [{"member": "Co", "note": "Its own record lists doubts.", "r²SCAN+rVV10": 1.21, "PBEsol": 2.09, "rev-vdW-DF2": 1.8, "HSE06+D3(BJ)": 0.84}, {"member": "Cu", "r²SCAN+rVV10": 1.2, "PBEsol": 1.34, "rev-vdW-DF2": 1.18, "HSE06+D3(BJ)": 1.1}, {"member": "Mo", "note": "Its flat form's atoms differ in height by 1.0 Å, so that form isn't a level layer. Its own record lists doubts.", "r²SCAN+rVV10": 2.39, "PBEsol": 3.2, "rev-vdW-DF2": 2.92, "HSE06+D3(BJ)": 2.05}, {"member": "Rh", "note": "Its own record lists doubts.", "r²SCAN+rVV10": 1.12, "PBEsol": 1.25, "rev-vdW-DF2": 1.22, "HSE06+D3(BJ)": 0.94}, {"member": "W", "note": "Its own record lists doubts.", "r²SCAN+rVV10": 2.74, "rev-vdW-DF2": 2.6, "HSE06+D3(BJ)": 2.66}], "agreement": {"margin": 0.04, "all methods": {"on_each_member's_sign": {"agree": 5, "disagree": 0}, "on_each_pair's_order": {"agree": 6, "disagree": 3, "too_close_to_tell": 1}}, "rev-vdW-DF2 against r²SCAN+rVV10": {"on_each_member's_sign": {"agree": 5, "disagree": 0}, "on_each_pair's_order": {"agree": 7, "disagree": 1, "too_close_to_tell": 2}, "mean_difference": 0.212, "mean_absolute_difference_as_percent_of_the_mean_size": 15.9, "mean_absolute_difference_in_changes_between_members_as_percent_of_their_mean_size": 45.4}, "HSE06+D3(BJ) against r²SCAN+rVV10": {"on_each_member's_sign": {"agree": 5, "disagree": 0}, "on_each_pair's_order": {"agree": 8, "disagree": 1, "too_close_to_tell": 1}, "mean_difference": -0.214, "mean_absolute_difference_as_percent_of_the_mean_size": 12.4, "mean_absolute_difference_in_changes_between_members_as_percent_of_their_mean_size": 18.5}, "PBEsol against r²SCAN+rVV10": {"on_each_member's_sign": {"agree": 4, "disagree": 0}, "on_each_pair's_order": {"agree": 5, "disagree": 0, "too_close_to_tell": 1}, "mean_difference": 0.49, "mean_absolute_difference_as_percent_of_the_mean_size": 33.1, "mean_absolute_difference_in_changes_between_members_as_percent_of_their_mean_size": 76.4}}}, {"quantity": "energy per atom over the bulk metal, in eV", "methods_and_checks": ["Slab DFT in our DFT code, on the lowest flat and heaped clusters that a search with learned potentials and DFT found. Each semilocal method relaxed those, and any hybrid's or VASP's values are single points. A positive binding is a gain. One that breaks or much stretches a bond of the slab counts as reacted, and is used only where no other was found, or where most clusters react. A cluster is heaped if an atom sits on top of others, or stands over 1.2 Å above one and clearly further from the slab, so an upright one counts. Any other is called flat, and can be tilted, puckered or even three-dimensional. Either may be a saddle. This method missed our own marks against measurements. In r²SCAN+rVV10, dimers' binding on metals had a median error of 47% (0.09 eV; always guessing the measured median gives 34%), too strong in 6 of 14, with the right sign in 10 of 11 changes over 0.1 eV. Lone atoms' binding, nearly all on metals, had a median error of 26% (0.53 eV; always guessing the measured median gives 15%), too strong in 21 of 26, with the right sign in 48 of 62 changes over 0.1 eV. Whether the flat cluster of six is the lower gave the observed wetting in 50 of 59 pairs, and wrongly said 'wets' in 9 and 'does not wet' in 0, while guessing that metals alone are wetted gets 50. No nitride, silica or passivated face was among these. The search can miss a form's lowest cluster, and the slab, its mesh or a sheet's cell can be too small. A search of twice the effort from another seed, on 25 random pairs whose surface mostly stays intact, ended over 0.1 eV lower for 8 of 129 structures and as much higher for 1 (by at most 1.2 eV, or 11% of that one's binding against free atoms). It found 6 forms that the first hadn't, and missed 3. With a denser mesh (and a metal one layer thicker) or a wider sheet, the binding per atom of 12 clusters of four against free atoms moved by at most 0.09 eV (2%). Heaped less flat moved by at most 0.11 eV (10% of its mean size), but for one case whose new search missed the lowest heap, by 2.0 eV."], "members": [{"member": "Co", "note": "Its own record lists doubts.", "r²SCAN+rVV10": 1.92, "PBEsol": 2.0, "rev-vdW-DF2": 1.87}, {"member": "Cu", "r²SCAN+rVV10": 1.54, "PBEsol": 1.49, "rev-vdW-DF2": 1.34}, {"member": "Mo", "note": "Its flat form's atoms differ in height by 1.0 Å, so that form isn't a level layer. Its own record lists doubts.", "r²SCAN+rVV10": 2.79, "PBEsol": 2.77, "rev-vdW-DF2": 2.66}, {"member": "Rh", "note": "Its own record lists doubts.", "r²SCAN+rVV10": 2.26, "PBEsol": 2.32, "rev-vdW-DF2": 2.21}, {"member": "W", "note": "Its own record lists doubts.", "r²SCAN+rVV10": 3.44, "rev-vdW-DF2": 3.25}], "agreement": {"margin": 0.04, "all methods": {"on_each_member's_sign": {"agree": 5, "disagree": 0}, "on_each_pair's_order": {"agree": 10, "disagree": 0}}, "rev-vdW-DF2 against r²SCAN+rVV10": {"on_each_member's_sign": {"agree": 5, "disagree": 0}, "on_each_pair's_order": {"agree": 10, "disagree": 0}, "mean_difference": -0.124, "mean_absolute_difference_as_percent_of_the_mean_size": 5.2, "mean_absolute_difference_in_changes_between_members_as_percent_of_their_mean_size": 9.4}, "PBEsol against r²SCAN+rVV10": {"on_each_member's_sign": {"agree": 4, "disagree": 0}, "on_each_pair's_order": {"agree": 6, "disagree": 0}, "mean_difference": 0.0175, "mean_absolute_difference_as_percent_of_the_mean_size": 2.5, "mean_absolute_difference_in_changes_between_members_as_percent_of_their_mean_size": 11.5}}}]}